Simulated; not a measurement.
{"series": "Thermal ALD on Mo(110) from MoCp2Cl2", "what_changes": "the co-reactant", "about": "These values are gathered from the members' own records, and the series may have further members that aren't given here. A pair of members is compared in the methods that have both. The methods disagree on it if two put it in opposite orders, each by more than any stated margin, and it's otherwise too close to tell if one is within that margin. Signs are counted likewise. A percentage is null where the mean size is within the margin. Agreement between methods doesn't show that they're right.", "quantities": [{"quantity": "the lowest temperature at which the film grows, limited or not, in K", "methods_and_checks": ["Our own mean-field simulations of thermal ALD on one face of the film, every 25 °C from 50 to 650 °C, with rate constants from plane-wave DFT: rev-vdW-DF2's structures and vibrations, and each functional's single points. Doses are 10 Pa of the precursor for 2 s and 100 Pa of each co-reactant for 10 s. optB88-vdW is close kin to rev-vdW-DF2, and RPBE has no dispersion, which can give a molecule a false barrier to landing. The model has only the film's own surface and buries free carbon only where a quantity says so, so it can miss the decomposition that ends a real window. It assumes that by-products never return, so that an uphill cycle can run, that a dose of Si or B limits itself, and that just one layer of a compound film can react in a cycle, and mixes freely. It also assumes that H and a co-reactant's own species don't crowd the precursor's, though in DFT's layers they do. Many windows rest on that, so a note gives rev-vdW-DF2's value with shared crowding where it differs. Each cycle has its own list of steps, whose choice can change a carbon-bearing precursor's growth hundreds of times, and decide whether there is any. A full layer can jam, since a step's products need their whole size in it, which can give a false lack of growth. Growth can be very sensitive to those sizes: making one residue 7% smaller cut one cycle's a hundredfold, and giving fragments that differ only in H their own sizes, in place of one, moved some onsets by over 200 K, in several functionals alike. Growth counts as the film's where it's near its composition, the precursor doesn't go on depositing with its residues, and no one foreign solid stays favoured, with over one atom a nm² of its foreign elements on the face, through all the doses (in unlimited growth, the precursor's) of the last cycle, or of most of the last ones where they swing. One usually is after some dose, so a real film may be impure. Growth doesn't count as self-limited where a longer dose of the precursor, or of a co-reactant with Al or Zn, was found to raise the deposit steeply, to several layers. All four functionals put every checked deposition from a halide, a carbonyl or RuO4 too far uphill, by about half of its enthalpy's mean size, so a lack of growth, or etching, may be false even where they agree. This model missed our pass mark against published processes (70% of each outcome right, and temperatures within 50 K, better than guessing their median and 75% in order). So did an earlier version, whose cases guided its changes. It ran at its own doses, on flat faces, and is fitted to no case, but wasn't built blind to any. Growth counted, self-limited or not, at any temperature that the paper tried, unless one foreign solid stayed favoured. The figures are rev-vdW-DF2's. Its new cases are too few for a pass. Of 6 processes that grew the metal, it grew it in 3, but all of those are just old cases with one more dose. In 6 that grew an oxide or a nitride, it grew no metal, but nothing else either. For 7 precursors, its temperatures of decomposition were a mean 219 K from the published ones (42% of the absolute temperature; +162 K with its sign), or 120 K (23%; +40 K) if their carbon can become graphite, against 85 K for guessing their median. Many of the published ones are only upper bounds, and one is disputed. On the old cases, which are no test of the changes, it grew the metal in 19 of the 24 that did (RPBE in 4, and rev-vdW-DF2 in 2 if every adsorbate crowds every other), and wrongly in 3 of the 11 that didn't. It was off by 78 K (16%; +58 K) in 18 lowest reported temperatures of growth, against 47 K for guessing, and by 267 K (50%; +255 K) in 8 of decomposition, or 126 K (24%; +37 K) with graphite, against 86 K. Temperatures outside 50 to 650 °C count as those ends, and without graphite 9 of the 15 precursors didn't decompose below 650 °C. Most of the processes that grew the metal burn the ligands of Ru, Rh or Ir, and none confirms the model's growth from a chloride, or of a silicide or an aluminide. The model also missed our pass mark on published processes for Co, Cu, Ni, Pt, W and four nitrides, with no silicide or aluminide among them. They were listed beforehand, but the model was then changed after runs on closely related cycles, and a few weren't calculated. In rev-vdW-DF2 it grew the metal in 13 of 15 that did (7 if every adsorbate crowds every other, and 4 in RPBE), though two of those were only a Cu precursor's own decomposition. The count stayed at 13 until more of nitrogen's steps were added, which made it 14, but that came after these results had been seen, so the gain is no test. It grew the metal in just 2 of 12 more that had been set aside as poorer tests. It grew a conducting nitride in 2 of 10 that did, and only from 450 °C. Of 28 that gave an oxide, another nitride or nothing, it wrongly grew the conductor in 11 (4 with that crowding), and nothing in 14. With O₂ or O₃ as the only co-reactant, all 12 processes of Co, Cu, Ni and W really gave oxides, but it gave the metal in 7. It was off by a mean 122 K (23% of the absolute temperature; +89 K with its sign) in 11 lowest reported temperatures of growth, most of all on the nitrides, against 79 K for guessing their median. In 11 temperatures of decomposition, many only bounds and none on Cu or Ni, it was off by 264 K (51%; +264 K), or 135 K (26%; +84 K) with graphite, against 66 K. Those figures count as 650 °C the 2 that didn't grow below that, and the 7 that didn't decompose (1 with graphite)."], "members": [{"member": "(CH3)2NNH2", "note": "None up to 923 K in rev-vdW-DF2, r²SCAN+rVV10, optB88-vdW and RPBE. As the precursor lands, a ligand already lets go of much of its hold on the metal, so its binding includes that, and its first barriers aren't those of the whole molecule. Whether a search finds such a form is partly chance, and can make similar precursors' binding differ by over 2 eV. The precursor's carbon has no sink in the model's main runs, so any that stays shuts the face, and limits the growth by assumption. A lack of deposition by the precursor alone, or a window's upper end, is therefore no sign that it's stable. In the other limit, if its carbon can also become graphite with no barrier, which may be too easy, the precursor alone first goes on depositing at 400 °C in rev-vdW-DF2. Only bare C atoms and chains become graphite, so any other fragments can jam the face, and delay that by over 100 K."}, {"member": "(CH3)3CNH2", "note": "None up to 923 K in rev-vdW-DF2, r²SCAN+rVV10, optB88-vdW and RPBE. As the precursor lands, a ligand already lets go of much of its hold on the metal, so its binding includes that, and its first barriers aren't those of the whole molecule. Whether a search finds such a form is partly chance, and can make similar precursors' binding differ by over 2 eV. The precursor's carbon has no sink in the model's main runs, so any that stays shuts the face, and limits the growth by assumption. A lack of deposition by the precursor alone, or a window's upper end, is therefore no sign that it's stable. In the other limit, if its carbon can also become graphite with no barrier, which may be too easy, the precursor alone first goes on depositing at 400 °C in rev-vdW-DF2. Only bare C atoms and chains become graphite, so any other fragments can jam the face, and delay that by over 100 K."}, {"member": "Al(CH3)3", "note": "None up to 923 K in rev-vdW-DF2, r²SCAN+rVV10, optB88-vdW and RPBE. As the precursor lands, a ligand already lets go of much of its hold on the metal, so its binding includes that, and its first barriers aren't those of the whole molecule. Whether a search finds such a form is partly chance, and can make similar precursors' binding differ by over 2 eV. The precursor's carbon has no sink in the model's main runs, so any that stays shuts the face, and limits the growth by assumption. A lack of deposition by the precursor alone, or a window's upper end, is therefore no sign that it's stable. In the other limit, if its carbon can also become graphite with no barrier, which may be too easy, the precursor alone first goes on depositing at 400 °C in rev-vdW-DF2. Only bare C atoms and chains become graphite, so any other fragments can jam the face, and delay that by over 100 K."}, {"member": "AlH3(N(CH3)3)", "note": "None up to 923 K in rev-vdW-DF2, r²SCAN+rVV10, optB88-vdW and RPBE. As the precursor lands, a ligand already lets go of much of its hold on the metal, so its binding includes that, and its first barriers aren't those of the whole molecule. Whether a search finds such a form is partly chance, and can make similar precursors' binding differ by over 2 eV. The precursor's carbon has no sink in the model's main runs, so any that stays shuts the face, and limits the growth by assumption. A lack of deposition by the precursor alone, or a window's upper end, is therefore no sign that it's stable. In the other limit, if its carbon can also become graphite with no barrier, which may be too easy, the precursor alone first goes on depositing at 400 °C in rev-vdW-DF2. Only bare C atoms and chains become graphite, so any other fragments can jam the face, and delay that by over 100 K."}, {"member": "B2H6", "note": "None up to 923 K in rev-vdW-DF2, r²SCAN+rVV10, optB88-vdW and RPBE. As the precursor lands, a ligand already lets go of much of its hold on the metal, so its binding includes that, and its first barriers aren't those of the whole molecule. Whether a search finds such a form is partly chance, and can make similar precursors' binding differ by over 2 eV. The precursor's carbon has no sink in the model's main runs, so any that stays shuts the face, and limits the growth by assumption. A lack of deposition by the precursor alone, or a window's upper end, is therefore no sign that it's stable. In the other limit, if its carbon can also become graphite with no barrier, which may be too easy, the precursor alone first goes on depositing at 400 °C in rev-vdW-DF2. Only bare C atoms and chains become graphite, so any other fragments can jam the face, and delay that by over 100 K."}, {"member": "CH3CH(CH3)OH", "note": "None up to 923 K in rev-vdW-DF2, r²SCAN+rVV10, optB88-vdW and RPBE. As the precursor lands, a ligand already lets go of much of its hold on the metal, so its binding includes that, and its first barriers aren't those of the whole molecule. Whether a search finds such a form is partly chance, and can make similar precursors' binding differ by over 2 eV. The precursor's carbon has no sink in the model's main runs, so any that stays shuts the face, and limits the growth by assumption. A lack of deposition by the precursor alone, or a window's upper end, is therefore no sign that it's stable. In the other limit, if its carbon can also become graphite with no barrier, which may be too easy, the precursor alone first goes on depositing at 400 °C in rev-vdW-DF2. Only bare C atoms and chains become graphite, so any other fragments can jam the face, and delay that by over 100 K."}, {"member": "CH3CH2I and then H2", "note": "None up to 923 K in rev-vdW-DF2, r²SCAN+rVV10, optB88-vdW and RPBE. The cycles already deposit from 848 K in RPBE (solid Mo2C), and only the favouring of that solid keeps this from counting. How much of it would form wasn't calculated. As the precursor lands, a ligand already lets go of much of its hold on the metal, so its binding includes that, and its first barriers aren't those of the whole molecule. Whether a search finds such a form is partly chance, and can make similar precursors' binding differ by over 2 eV. The precursor's carbon has no sink in the model's main runs, so any that stays shuts the face, and limits the growth by assumption. A lack of deposition by the precursor alone, or a window's upper end, is therefore no sign that it's stable. In the other limit, if its carbon can also become graphite with no barrier, which may be too easy, the precursor alone first goes on depositing at 400 °C in rev-vdW-DF2. Only bare C atoms and chains become graphite, so any other fragments can jam the face, and delay that by over 100 K."}, {"member": "CH3CH2OH", "note": "None up to 923 K in rev-vdW-DF2, r²SCAN+rVV10, optB88-vdW and RPBE. As the precursor lands, a ligand already lets go of much of its hold on the metal, so its binding includes that, and its first barriers aren't those of the whole molecule. Whether a search finds such a form is partly chance, and can make similar precursors' binding differ by over 2 eV. The precursor's carbon has no sink in the model's main runs, so any that stays shuts the face, and limits the growth by assumption. A lack of deposition by the precursor alone, or a window's upper end, is therefore no sign that it's stable. In the other limit, if its carbon can also become graphite with no barrier, which may be too easy, the precursor alone first goes on depositing at 400 °C in rev-vdW-DF2. Only bare C atoms and chains become graphite, so any other fragments can jam the face, and delay that by over 100 K."}, {"member": "CH3OH", "note": "None up to 923 K in rev-vdW-DF2, r²SCAN+rVV10, optB88-vdW and RPBE. As the precursor lands, a ligand already lets go of much of its hold on the metal, so its binding includes that, and its first barriers aren't those of the whole molecule. Whether a search finds such a form is partly chance, and can make similar precursors' binding differ by over 2 eV. The precursor's carbon has no sink in the model's main runs, so any that stays shuts the face, and limits the growth by assumption. A lack of deposition by the precursor alone, or a window's upper end, is therefore no sign that it's stable. In the other limit, if its carbon can also become graphite with no barrier, which may be too easy, the precursor alone first goes on depositing at 400 °C in rev-vdW-DF2. Only bare C atoms and chains become graphite, so any other fragments can jam the face, and delay that by over 100 K."}, {"member": "H2", "note": "None up to 923 K in rev-vdW-DF2, r²SCAN+rVV10, optB88-vdW and RPBE. The cycles already deposit from 848 K in RPBE (solid Mo2C), and only the favouring of that solid keeps this from counting. How much of it would form wasn't calculated. As the precursor lands, a ligand already lets go of much of its hold on the metal, so its binding includes that, and its first barriers aren't those of the whole molecule. Whether a search finds such a form is partly chance, and can make similar precursors' binding differ by over 2 eV. The precursor's carbon has no sink in the model's main runs, so any that stays shuts the face, and limits the growth by assumption. A lack of deposition by the precursor alone, or a window's upper end, is therefore no sign that it's stable. In the other limit, if its carbon can also become graphite with no barrier, which may be too easy, the precursor alone first goes on depositing at 400 °C in rev-vdW-DF2. Only bare C atoms and chains become graphite, so any other fragments can jam the face, and delay that by over 100 K."}, {"member": "H2O", "note": "None up to 923 K in rev-vdW-DF2, r²SCAN+rVV10, optB88-vdW and RPBE. As the precursor lands, a ligand already lets go of much of its hold on the metal, so its binding includes that, and its first barriers aren't those of the whole molecule. Whether a search finds such a form is partly chance, and can make similar precursors' binding differ by over 2 eV. The precursor's carbon has no sink in the model's main runs, so any that stays shuts the face, and limits the growth by assumption. A lack of deposition by the precursor alone, or a window's upper end, is therefore no sign that it's stable. In the other limit, if its carbon can also become graphite with no barrier, which may be too easy, the precursor alone first goes on depositing at 400 °C in rev-vdW-DF2. Only bare C atoms and chains become graphite, so any other fragments can jam the face, and delay that by over 100 K. Near or below the simulated amounts of O*, DFT's layers rebuild the face or react, so their saturation is unsure, and a real face may go on reacting."}, {"member": "H2O2", "note": "None up to 923 K in rev-vdW-DF2, r²SCAN+rVV10, optB88-vdW and RPBE. As the precursor lands, a ligand already lets go of much of its hold on the metal, so its binding includes that, and its first barriers aren't those of the whole molecule. Whether a search finds such a form is partly chance, and can make similar precursors' binding differ by over 2 eV. The precursor's carbon has no sink in the model's main runs, so any that stays shuts the face, and limits the growth by assumption. A lack of deposition by the precursor alone, or a window's upper end, is therefore no sign that it's stable. In the other limit, if its carbon can also become graphite with no barrier, which may be too easy, the precursor alone first goes on depositing at 400 °C in rev-vdW-DF2. Only bare C atoms and chains become graphite, so any other fragments can jam the face, and delay that by over 100 K. Near or below the simulated amounts of O*, DFT's layers rebuild the face or react, so their saturation is unsure, and a real face may go on reacting."}, {"member": "HCHO", "note": "None up to 923 K in r²SCAN+rVV10 and RPBE. With shared crowding, none. At 550 °C rev-vdW-DF2 favours solid C after MoCp2Cl2, by 0.42 eV an atom; and MoO2 after HCHO, by 0.08 eV an atom. The model keeps such atoms on top, for another dose to remove, so a real film may be less pure, or that solid. As the precursor lands, a ligand already lets go of much of its hold on the metal, so its binding includes that, and its first barriers aren't those of the whole molecule. Whether a search finds such a form is partly chance, and can make similar precursors' binding differ by over 2 eV. The precursor's carbon has no sink in the model's main runs, so any that stays shuts the face, and limits the growth by assumption. A lack of deposition by the precursor alone, or a window's upper end, is therefore no sign that it's stable. In the other limit, if its carbon can also become graphite with no barrier, which may be too easy, the precursor alone first goes on depositing at 400 °C in rev-vdW-DF2. Only bare C atoms and chains become graphite, so any other fragments can jam the face, and delay that by over 100 K. Near or below the simulated amounts of O*, DFT's layers rebuild the face or react, so their saturation is unsure, and a real face may go on reacting.", "rev-vdW-DF2": 823.0, "optB88-vdW": 848.0}, {"member": "HCOOH", "note": "None up to 923 K in rev-vdW-DF2, r²SCAN+rVV10, optB88-vdW and RPBE. As the precursor lands, a ligand already lets go of much of its hold on the metal, so its binding includes that, and its first barriers aren't those of the whole molecule. Whether a search finds such a form is partly chance, and can make similar precursors' binding differ by over 2 eV. The precursor's carbon has no sink in the model's main runs, so any that stays shuts the face, and limits the growth by assumption. A lack of deposition by the precursor alone, or a window's upper end, is therefore no sign that it's stable. In the other limit, if its carbon can also become graphite with no barrier, which may be too easy, the precursor alone first goes on depositing at 400 °C in rev-vdW-DF2. Only bare C atoms and chains become graphite, so any other fragments can jam the face, and delay that by over 100 K. Near or below the simulated amounts of O*, DFT's layers rebuild the face or react, so their saturation is unsure, and a real face may go on reacting."}, {"member": "HI and then H2", "note": "None up to 923 K in rev-vdW-DF2, r²SCAN+rVV10, optB88-vdW and RPBE. The cycles already deposit from 848 K in RPBE (solid Mo2C), and only the favouring of that solid keeps this from counting. How much of it would form wasn't calculated. As the precursor lands, a ligand already lets go of much of its hold on the metal, so its binding includes that, and its first barriers aren't those of the whole molecule. Whether a search finds such a form is partly chance, and can make similar precursors' binding differ by over 2 eV. The precursor's carbon has no sink in the model's main runs, so any that stays shuts the face, and limits the growth by assumption. A lack of deposition by the precursor alone, or a window's upper end, is therefore no sign that it's stable. In the other limit, if its carbon can also become graphite with no barrier, which may be too easy, the precursor alone first goes on depositing at 400 °C in rev-vdW-DF2. Only bare C atoms and chains become graphite, so any other fragments can jam the face, and delay that by over 100 K."}, {"member": "N2H4", "note": "None up to 923 K in rev-vdW-DF2, r²SCAN+rVV10, optB88-vdW and RPBE. With shared crowding, 848 K. The cycles already deposit from 773 K in rev-vdW-DF2 (solid MoC), 748 K in r²SCAN+rVV10 (solid MoC), 748 K in optB88-vdW (solid MoC) and 823 K in RPBE (solid Mo2C), and only the favouring of that solid keeps this from counting. How much of it would form wasn't calculated. As the precursor lands, a ligand already lets go of much of its hold on the metal, so its binding includes that, and its first barriers aren't those of the whole molecule. Whether a search finds such a form is partly chance, and can make similar precursors' binding differ by over 2 eV. The precursor's carbon has no sink in the model's main runs, so any that stays shuts the face, and limits the growth by assumption. A lack of deposition by the precursor alone, or a window's upper end, is therefore no sign that it's stable. In the other limit, if its carbon can also become graphite with no barrier, which may be too easy, the precursor alone first goes on depositing at 400 °C in rev-vdW-DF2. Only bare C atoms and chains become graphite, so any other fragments can jam the face, and delay that by over 100 K. Near or below the simulated amounts of NH* and N*, DFT's layers rebuild the face or react, so their saturation is unsure, and a real face may go on reacting."}, {"member": "N2O", "note": "None up to 923 K in rev-vdW-DF2, r²SCAN+rVV10, optB88-vdW and RPBE. As the precursor lands, a ligand already lets go of much of its hold on the metal, so its binding includes that, and its first barriers aren't those of the whole molecule. Whether a search finds such a form is partly chance, and can make similar precursors' binding differ by over 2 eV. The precursor's carbon has no sink in the model's main runs, so any that stays shuts the face, and limits the growth by assumption. A lack of deposition by the precursor alone, or a window's upper end, is therefore no sign that it's stable. In the other limit, if its carbon can also become graphite with no barrier, which may be too easy, the precursor alone first goes on depositing at 400 °C in rev-vdW-DF2. Only bare C atoms and chains become graphite, so any other fragments can jam the face, and delay that by over 100 K. Near or below the simulated amounts of O*, DFT's layers rebuild the face or react, so their saturation is unsure, and a real face may go on reacting."}, {"member": "NH3", "note": "None up to 923 K in rev-vdW-DF2, r²SCAN+rVV10, optB88-vdW and RPBE. The cycles already deposit from 923 K in optB88-vdW (solid MoC), and only the favouring of that solid keeps this from counting. How much of it would form wasn't calculated. As the precursor lands, a ligand already lets go of much of its hold on the metal, so its binding includes that, and its first barriers aren't those of the whole molecule. Whether a search finds such a form is partly chance, and can make similar precursors' binding differ by over 2 eV. The precursor's carbon has no sink in the model's main runs, so any that stays shuts the face, and limits the growth by assumption. A lack of deposition by the precursor alone, or a window's upper end, is therefore no sign that it's stable. In the other limit, if its carbon can also become graphite with no barrier, which may be too easy, the precursor alone first goes on depositing at 400 °C in rev-vdW-DF2. Only bare C atoms and chains become graphite, so any other fragments can jam the face, and delay that by over 100 K."}, {"member": "NH3 and then H2", "note": "None up to 923 K in rev-vdW-DF2, r²SCAN+rVV10, optB88-vdW and RPBE. The cycles already deposit from 848 K in optB88-vdW (solid MoC) and 823 K in RPBE (solid Mo2C), and only the favouring of that solid keeps this from counting. How much of it would form wasn't calculated. As the precursor lands, a ligand already lets go of much of its hold on the metal, so its binding includes that, and its first barriers aren't those of the whole molecule. Whether a search finds such a form is partly chance, and can make similar precursors' binding differ by over 2 eV. The precursor's carbon has no sink in the model's main runs, so any that stays shuts the face, and limits the growth by assumption. A lack of deposition by the precursor alone, or a window's upper end, is therefore no sign that it's stable. In the other limit, if its carbon can also become graphite with no barrier, which may be too easy, the precursor alone first goes on depositing at 400 °C in rev-vdW-DF2. Only bare C atoms and chains become graphite, so any other fragments can jam the face, and delay that by over 100 K."}, {"member": "O2", "note": "None up to 923 K in rev-vdW-DF2, r²SCAN+rVV10, optB88-vdW and RPBE. As the precursor lands, a ligand already lets go of much of its hold on the metal, so its binding includes that, and its first barriers aren't those of the whole molecule. Whether a search finds such a form is partly chance, and can make similar precursors' binding differ by over 2 eV. The precursor's carbon has no sink in the model's main runs, so any that stays shuts the face, and limits the growth by assumption. A lack of deposition by the precursor alone, or a window's upper end, is therefore no sign that it's stable. In the other limit, if its carbon can also become graphite with no barrier, which may be too easy, the precursor alone first goes on depositing at 400 °C in rev-vdW-DF2. Only bare C atoms and chains become graphite, so any other fragments can jam the face, and delay that by over 100 K. Near or below the simulated amounts of O*, DFT's layers rebuild the face or react, so their saturation is unsure, and a real face may go on reacting."}, {"member": "O2 and then CH3OH", "note": "None up to 923 K in rev-vdW-DF2, r²SCAN+rVV10, optB88-vdW and RPBE. As the precursor lands, a ligand already lets go of much of its hold on the metal, so its binding includes that, and its first barriers aren't those of the whole molecule. Whether a search finds such a form is partly chance, and can make similar precursors' binding differ by over 2 eV. The precursor's carbon has no sink in the model's main runs, so any that stays shuts the face, and limits the growth by assumption. A lack of deposition by the precursor alone, or a window's upper end, is therefore no sign that it's stable. In the other limit, if its carbon can also become graphite with no barrier, which may be too easy, the precursor alone first goes on depositing at 400 °C in rev-vdW-DF2. Only bare C atoms and chains become graphite, so any other fragments can jam the face, and delay that by over 100 K. Near or below the simulated amounts of O*, DFT's layers rebuild the face or react, so their saturation is unsure, and a real face may go on reacting."}, {"member": "O2 and then H2", "note": "None up to 923 K in RPBE. With shared crowding, none. At 575 °C rev-vdW-DF2 favours solid C after MoCp2Cl2, by 0.41 eV an atom; and MoO2 after O2, by 1.37 eV an atom. The model keeps such atoms on top, for another dose to remove, so a real film may be less pure, or that solid. As the precursor lands, a ligand already lets go of much of its hold on the metal, so its binding includes that, and its first barriers aren't those of the whole molecule. Whether a search finds such a form is partly chance, and can make similar precursors' binding differ by over 2 eV. The precursor's carbon has no sink in the model's main runs, so any that stays shuts the face, and limits the growth by assumption. A lack of deposition by the precursor alone, or a window's upper end, is therefore no sign that it's stable. In the other limit, if its carbon can also become graphite with no barrier, which may be too easy, the precursor alone first goes on depositing at 400 °C in rev-vdW-DF2. Only bare C atoms and chains become graphite, so any other fragments can jam the face, and delay that by over 100 K. Near or below the simulated amounts of O*, DFT's layers rebuild the face or react, so their saturation is unsure, and a real face may go on reacting.", "rev-vdW-DF2": 848.0, "r²SCAN+rVV10": 923.0, "optB88-vdW": 848.0}, {"member": "O2 and then NH3", "note": "None up to 923 K in rev-vdW-DF2, r²SCAN+rVV10, optB88-vdW and RPBE. As the precursor lands, a ligand already lets go of much of its hold on the metal, so its binding includes that, and its first barriers aren't those of the whole molecule. Whether a search finds such a form is partly chance, and can make similar precursors' binding differ by over 2 eV. The precursor's carbon has no sink in the model's main runs, so any that stays shuts the face, and limits the growth by assumption. A lack of deposition by the precursor alone, or a window's upper end, is therefore no sign that it's stable. In the other limit, if its carbon can also become graphite with no barrier, which may be too easy, the precursor alone first goes on depositing at 400 °C in rev-vdW-DF2. Only bare C atoms and chains become graphite, so any other fragments can jam the face, and delay that by over 100 K. Near or below the simulated amounts of O*, DFT's layers rebuild the face or react, so their saturation is unsure, and a real face may go on reacting."}, {"member": "O3", "note": "None up to 923 K in rev-vdW-DF2, r²SCAN+rVV10, optB88-vdW and RPBE. As the precursor lands, a ligand already lets go of much of its hold on the metal, so its binding includes that, and its first barriers aren't those of the whole molecule. Whether a search finds such a form is partly chance, and can make similar precursors' binding differ by over 2 eV. The precursor's carbon has no sink in the model's main runs, so any that stays shuts the face, and limits the growth by assumption. A lack of deposition by the precursor alone, or a window's upper end, is therefore no sign that it's stable. In the other limit, if its carbon can also become graphite with no barrier, which may be too easy, the precursor alone first goes on depositing at 400 °C in rev-vdW-DF2. Only bare C atoms and chains become graphite, so any other fragments can jam the face, and delay that by over 100 K. Near or below the simulated amounts of O*, DFT's layers rebuild the face or react, so their saturation is unsure, and a real face may go on reacting."}, {"member": "O3 and then H2", "note": "None up to 923 K in RPBE. With shared crowding, none. At 575 °C rev-vdW-DF2 favours solid C after MoCp2Cl2, by 0.41 eV an atom; and MoO2 after O3, by 1.53 eV an atom. The model keeps such atoms on top, for another dose to remove, so a real film may be less pure, or that solid. As the precursor lands, a ligand already lets go of much of its hold on the metal, so its binding includes that, and its first barriers aren't those of the whole molecule. Whether a search finds such a form is partly chance, and can make similar precursors' binding differ by over 2 eV. The precursor's carbon has no sink in the model's main runs, so any that stays shuts the face, and limits the growth by assumption. A lack of deposition by the precursor alone, or a window's upper end, is therefore no sign that it's stable. In the other limit, if its carbon can also become graphite with no barrier, which may be too easy, the precursor alone first goes on depositing at 400 °C in rev-vdW-DF2. Only bare C atoms and chains become graphite, so any other fragments can jam the face, and delay that by over 100 K. Near or below the simulated amounts of O*, DFT's layers rebuild the face or react, so their saturation is unsure, and a real face may go on reacting.", "rev-vdW-DF2": 848.0, "r²SCAN+rVV10": 923.0, "optB88-vdW": 848.0}, {"member": "Si2H6", "note": "None up to 923 K in rev-vdW-DF2, r²SCAN+rVV10, optB88-vdW and RPBE. As the precursor lands, a ligand already lets go of much of its hold on the metal, so its binding includes that, and its first barriers aren't those of the whole molecule. Whether a search finds such a form is partly chance, and can make similar precursors' binding differ by over 2 eV. The precursor's carbon has no sink in the model's main runs, so any that stays shuts the face, and limits the growth by assumption. A lack of deposition by the precursor alone, or a window's upper end, is therefore no sign that it's stable. In the other limit, if its carbon can also become graphite with no barrier, which may be too easy, the precursor alone first goes on depositing at 400 °C in rev-vdW-DF2. Only bare C atoms and chains become graphite, so any other fragments can jam the face, and delay that by over 100 K."}, {"member": "SiH(CH3)3", "note": "None up to 923 K in rev-vdW-DF2, r²SCAN+rVV10, optB88-vdW and RPBE. As the precursor lands, a ligand already lets go of much of its hold on the metal, so its binding includes that, and its first barriers aren't those of the whole molecule. Whether a search finds such a form is partly chance, and can make similar precursors' binding differ by over 2 eV. The precursor's carbon has no sink in the model's main runs, so any that stays shuts the face, and limits the growth by assumption. A lack of deposition by the precursor alone, or a window's upper end, is therefore no sign that it's stable. In the other limit, if its carbon can also become graphite with no barrier, which may be too easy, the precursor alone first goes on depositing at 400 °C in rev-vdW-DF2. Only bare C atoms and chains become graphite, so any other fragments can jam the face, and delay that by over 100 K."}, {"member": "SiH4", "note": "None up to 923 K in rev-vdW-DF2, r²SCAN+rVV10, optB88-vdW and RPBE. As the precursor lands, a ligand already lets go of much of its hold on the metal, so its binding includes that, and its first barriers aren't those of the whole molecule. Whether a search finds such a form is partly chance, and can make similar precursors' binding differ by over 2 eV. The precursor's carbon has no sink in the model's main runs, so any that stays shuts the face, and limits the growth by assumption. A lack of deposition by the precursor alone, or a window's upper end, is therefore no sign that it's stable. In the other limit, if its carbon can also become graphite with no barrier, which may be too easy, the precursor alone first goes on depositing at 400 °C in rev-vdW-DF2. Only bare C atoms and chains become graphite, so any other fragments can jam the face, and delay that by over 100 K."}, {"member": "Zn(C2H5)2", "note": "None up to 923 K in rev-vdW-DF2, r²SCAN+rVV10, optB88-vdW and RPBE. As the precursor lands, a ligand already lets go of much of its hold on the metal, so its binding includes that, and its first barriers aren't those of the whole molecule. Whether a search finds such a form is partly chance, and can make similar precursors' binding differ by over 2 eV. The precursor's carbon has no sink in the model's main runs, so any that stays shuts the face, and limits the growth by assumption. A lack of deposition by the precursor alone, or a window's upper end, is therefore no sign that it's stable. In the other limit, if its carbon can also become graphite with no barrier, which may be too easy, the precursor alone first goes on depositing at 400 °C in rev-vdW-DF2. Only bare C atoms and chains become graphite, so any other fragments can jam the face, and delay that by over 100 K. Zn leaves as fast as its vapour pressure in the model allows at 100 °C in rev-vdW-DF2; 200 °C in r²SCAN+rVV10. That rate is an upper bound, and the pressure can be several powers of ten off, so any etching, onset or end of growth there is unsure."}, {"member": "chd", "note": "None up to 923 K in rev-vdW-DF2, r²SCAN+rVV10, optB88-vdW and RPBE. As the precursor lands, a ligand already lets go of much of its hold on the metal, so its binding includes that, and its first barriers aren't those of the whole molecule. Whether a search finds such a form is partly chance, and can make similar precursors' binding differ by over 2 eV. The precursor's carbon has no sink in the model's main runs, so any that stays shuts the face, and limits the growth by assumption. A lack of deposition by the precursor alone, or a window's upper end, is therefore no sign that it's stable. In the other limit, if its carbon can also become graphite with no barrier, which may be too easy, the precursor alone first goes on depositing at 400 °C in rev-vdW-DF2. Only bare C atoms and chains become graphite, so any other fragments can jam the face, and delay that by over 100 K."}], "agreement": {"margin": 25.0, "all methods": {"on_each_member's_sign": {"agree": 3, "disagree": 0}, "on_each_pair's_order": {"agree": 0, "disagree": 0, "too_close_to_tell": 3}}, "optB88-vdW against rev-vdW-DF2": {"on_each_member's_sign": {"agree": 3, "disagree": 0}, "on_each_pair's_order": {"agree": 0, "disagree": 0, "too_close_to_tell": 3}, "mean_difference": 8.33, "mean_absolute_difference_as_percent_of_the_mean_size": 1.0, "mean_absolute_difference_in_changes_between_members_as_percent_of_their_mean_size": null}, "r²SCAN+rVV10 against rev-vdW-DF2": {"on_each_member's_sign": {"agree": 2, "disagree": 0}, "on_each_pair's_order": {"agree": 0, "disagree": 0, "too_close_to_tell": 1}, "mean_difference": 75.0, "mean_absolute_difference_as_percent_of_the_mean_size": 8.8, "mean_absolute_difference_in_changes_between_members_as_percent_of_their_mean_size": null}}}, {"quantity": "the width of the film's window of self-limited growth up to 400 °C, in K (25 for each temperature in it)", "methods_and_checks": ["Our own mean-field simulations of thermal ALD on one face of the film, every 25 °C from 50 to 650 °C, with rate constants from plane-wave DFT: rev-vdW-DF2's structures and vibrations, and each functional's single points. Doses are 10 Pa of the precursor for 2 s and 100 Pa of each co-reactant for 10 s. optB88-vdW is close kin to rev-vdW-DF2, and RPBE has no dispersion, which can give a molecule a false barrier to landing. The model has only the film's own surface and buries free carbon only where a quantity says so, so it can miss the decomposition that ends a real window. It assumes that by-products never return, so that an uphill cycle can run, that a dose of Si or B limits itself, and that just one layer of a compound film can react in a cycle, and mixes freely. It also assumes that H and a co-reactant's own species don't crowd the precursor's, though in DFT's layers they do. Many windows rest on that, so a note gives rev-vdW-DF2's value with shared crowding where it differs. Each cycle has its own list of steps, whose choice can change a carbon-bearing precursor's growth hundreds of times, and decide whether there is any. A full layer can jam, since a step's products need their whole size in it, which can give a false lack of growth. Growth can be very sensitive to those sizes: making one residue 7% smaller cut one cycle's a hundredfold, and giving fragments that differ only in H their own sizes, in place of one, moved some onsets by over 200 K, in several functionals alike. Growth counts as the film's where it's near its composition, the precursor doesn't go on depositing with its residues, and no one foreign solid stays favoured, with over one atom a nm² of its foreign elements on the face, through all the doses (in unlimited growth, the precursor's) of the last cycle, or of most of the last ones where they swing. One usually is after some dose, so a real film may be impure. Growth doesn't count as self-limited where a longer dose of the precursor, or of a co-reactant with Al or Zn, was found to raise the deposit steeply, to several layers. All four functionals put every checked deposition from a halide, a carbonyl or RuO4 too far uphill, by about half of its enthalpy's mean size, so a lack of growth, or etching, may be false even where they agree. This model missed our pass mark against published processes (70% of each outcome right, and temperatures within 50 K, better than guessing their median and 75% in order). So did an earlier version, whose cases guided its changes. It ran at its own doses, on flat faces, and is fitted to no case, but wasn't built blind to any. Growth counted, self-limited or not, at any temperature that the paper tried, unless one foreign solid stayed favoured. The figures are rev-vdW-DF2's. Its new cases are too few for a pass. Of 6 processes that grew the metal, it grew it in 3, but all of those are just old cases with one more dose. In 6 that grew an oxide or a nitride, it grew no metal, but nothing else either. For 7 precursors, its temperatures of decomposition were a mean 219 K from the published ones (42% of the absolute temperature; +162 K with its sign), or 120 K (23%; +40 K) if their carbon can become graphite, against 85 K for guessing their median. Many of the published ones are only upper bounds, and one is disputed. On the old cases, which are no test of the changes, it grew the metal in 19 of the 24 that did (RPBE in 4, and rev-vdW-DF2 in 2 if every adsorbate crowds every other), and wrongly in 3 of the 11 that didn't. It was off by 78 K (16%; +58 K) in 18 lowest reported temperatures of growth, against 47 K for guessing, and by 267 K (50%; +255 K) in 8 of decomposition, or 126 K (24%; +37 K) with graphite, against 86 K. Temperatures outside 50 to 650 °C count as those ends, and without graphite 9 of the 15 precursors didn't decompose below 650 °C. Most of the processes that grew the metal burn the ligands of Ru, Rh or Ir, and none confirms the model's growth from a chloride, or of a silicide or an aluminide. The model also missed our pass mark on published processes for Co, Cu, Ni, Pt, W and four nitrides, with no silicide or aluminide among them. They were listed beforehand, but the model was then changed after runs on closely related cycles, and a few weren't calculated. In rev-vdW-DF2 it grew the metal in 13 of 15 that did (7 if every adsorbate crowds every other, and 4 in RPBE), though two of those were only a Cu precursor's own decomposition. The count stayed at 13 until more of nitrogen's steps were added, which made it 14, but that came after these results had been seen, so the gain is no test. It grew the metal in just 2 of 12 more that had been set aside as poorer tests. It grew a conducting nitride in 2 of 10 that did, and only from 450 °C. Of 28 that gave an oxide, another nitride or nothing, it wrongly grew the conductor in 11 (4 with that crowding), and nothing in 14. With O₂ or O₃ as the only co-reactant, all 12 processes of Co, Cu, Ni and W really gave oxides, but it gave the metal in 7. It was off by a mean 122 K (23% of the absolute temperature; +89 K with its sign) in 11 lowest reported temperatures of growth, most of all on the nitrides, against 79 K for guessing their median. In 11 temperatures of decomposition, many only bounds and none on Cu or Ni, it was off by 264 K (51%; +264 K), or 135 K (26%; +84 K) with graphite, against 66 K. Those figures count as 650 °C the 2 that didn't grow below that, and the 7 that didn't decompose (1 with graphite)."], "members": [{"member": "(CH3)2NNH2", "note": "As the precursor lands, a ligand already lets go of much of its hold on the metal, so its binding includes that, and its first barriers aren't those of the whole molecule. Whether a search finds such a form is partly chance, and can make similar precursors' binding differ by over 2 eV. The precursor's carbon has no sink in the model's main runs, so any that stays shuts the face, and limits the growth by assumption. A lack of deposition by the precursor alone, or a window's upper end, is therefore no sign that it's stable. In the other limit, if its carbon can also become graphite with no barrier, which may be too easy, the precursor alone first goes on depositing at 400 °C in rev-vdW-DF2. Only bare C atoms and chains become graphite, so any other fragments can jam the face, and delay that by over 100 K.", "rev-vdW-DF2": 0.0, "r²SCAN+rVV10": 0.0, "optB88-vdW": 0.0, "RPBE": 0.0}, {"member": "(CH3)3CNH2", "note": "As the precursor lands, a ligand already lets go of much of its hold on the metal, so its binding includes that, and its first barriers aren't those of the whole molecule. Whether a search finds such a form is partly chance, and can make similar precursors' binding differ by over 2 eV. The precursor's carbon has no sink in the model's main runs, so any that stays shuts the face, and limits the growth by assumption. A lack of deposition by the precursor alone, or a window's upper end, is therefore no sign that it's stable. In the other limit, if its carbon can also become graphite with no barrier, which may be too easy, the precursor alone first goes on depositing at 400 °C in rev-vdW-DF2. Only bare C atoms and chains become graphite, so any other fragments can jam the face, and delay that by over 100 K.", "rev-vdW-DF2": 0.0, "r²SCAN+rVV10": 0.0, "optB88-vdW": 0.0, "RPBE": 0.0}, {"member": "Al(CH3)3", "note": "As the precursor lands, a ligand already lets go of much of its hold on the metal, so its binding includes that, and its first barriers aren't those of the whole molecule. Whether a search finds such a form is partly chance, and can make similar precursors' binding differ by over 2 eV. The precursor's carbon has no sink in the model's main runs, so any that stays shuts the face, and limits the growth by assumption. A lack of deposition by the precursor alone, or a window's upper end, is therefore no sign that it's stable. In the other limit, if its carbon can also become graphite with no barrier, which may be too easy, the precursor alone first goes on depositing at 400 °C in rev-vdW-DF2. Only bare C atoms and chains become graphite, so any other fragments can jam the face, and delay that by over 100 K.", "rev-vdW-DF2": 0.0, "r²SCAN+rVV10": 0.0, "optB88-vdW": 0.0, "RPBE": 0.0}, {"member": "AlH3(N(CH3)3)", "note": "As the precursor lands, a ligand already lets go of much of its hold on the metal, so its binding includes that, and its first barriers aren't those of the whole molecule. Whether a search finds such a form is partly chance, and can make similar precursors' binding differ by over 2 eV. The precursor's carbon has no sink in the model's main runs, so any that stays shuts the face, and limits the growth by assumption. A lack of deposition by the precursor alone, or a window's upper end, is therefore no sign that it's stable. In the other limit, if its carbon can also become graphite with no barrier, which may be too easy, the precursor alone first goes on depositing at 400 °C in rev-vdW-DF2. Only bare C atoms and chains become graphite, so any other fragments can jam the face, and delay that by over 100 K.", "rev-vdW-DF2": 0.0, "r²SCAN+rVV10": 0.0, "optB88-vdW": 0.0, "RPBE": 0.0}, {"member": "B2H6", "note": "As the precursor lands, a ligand already lets go of much of its hold on the metal, so its binding includes that, and its first barriers aren't those of the whole molecule. Whether a search finds such a form is partly chance, and can make similar precursors' binding differ by over 2 eV. The precursor's carbon has no sink in the model's main runs, so any that stays shuts the face, and limits the growth by assumption. A lack of deposition by the precursor alone, or a window's upper end, is therefore no sign that it's stable. In the other limit, if its carbon can also become graphite with no barrier, which may be too easy, the precursor alone first goes on depositing at 400 °C in rev-vdW-DF2. Only bare C atoms and chains become graphite, so any other fragments can jam the face, and delay that by over 100 K.", "rev-vdW-DF2": 0.0, "r²SCAN+rVV10": 0.0, "optB88-vdW": 0.0, "RPBE": 0.0}, {"member": "CH3CH(CH3)OH", "note": "As the precursor lands, a ligand already lets go of much of its hold on the metal, so its binding includes that, and its first barriers aren't those of the whole molecule. Whether a search finds such a form is partly chance, and can make similar precursors' binding differ by over 2 eV. The precursor's carbon has no sink in the model's main runs, so any that stays shuts the face, and limits the growth by assumption. A lack of deposition by the precursor alone, or a window's upper end, is therefore no sign that it's stable. In the other limit, if its carbon can also become graphite with no barrier, which may be too easy, the precursor alone first goes on depositing at 400 °C in rev-vdW-DF2. Only bare C atoms and chains become graphite, so any other fragments can jam the face, and delay that by over 100 K.", "rev-vdW-DF2": 0.0, "r²SCAN+rVV10": 0.0, "optB88-vdW": 0.0, "RPBE": 0.0}, {"member": "CH3CH2I and then H2", "note": "As the precursor lands, a ligand already lets go of much of its hold on the metal, so its binding includes that, and its first barriers aren't those of the whole molecule. Whether a search finds such a form is partly chance, and can make similar precursors' binding differ by over 2 eV. The precursor's carbon has no sink in the model's main runs, so any that stays shuts the face, and limits the growth by assumption. A lack of deposition by the precursor alone, or a window's upper end, is therefore no sign that it's stable. In the other limit, if its carbon can also become graphite with no barrier, which may be too easy, the precursor alone first goes on depositing at 400 °C in rev-vdW-DF2. Only bare C atoms and chains become graphite, so any other fragments can jam the face, and delay that by over 100 K.", "rev-vdW-DF2": 0.0, "r²SCAN+rVV10": 0.0, "optB88-vdW": 0.0, "RPBE": 0.0}, {"member": "CH3CH2OH", "note": "As the precursor lands, a ligand already lets go of much of its hold on the metal, so its binding includes that, and its first barriers aren't those of the whole molecule. Whether a search finds such a form is partly chance, and can make similar precursors' binding differ by over 2 eV. The precursor's carbon has no sink in the model's main runs, so any that stays shuts the face, and limits the growth by assumption. A lack of deposition by the precursor alone, or a window's upper end, is therefore no sign that it's stable. In the other limit, if its carbon can also become graphite with no barrier, which may be too easy, the precursor alone first goes on depositing at 400 °C in rev-vdW-DF2. Only bare C atoms and chains become graphite, so any other fragments can jam the face, and delay that by over 100 K.", "rev-vdW-DF2": 0.0, "r²SCAN+rVV10": 0.0, "optB88-vdW": 0.0, "RPBE": 0.0}, {"member": "CH3OH", "note": "As the precursor lands, a ligand already lets go of much of its hold on the metal, so its binding includes that, and its first barriers aren't those of the whole molecule. Whether a search finds such a form is partly chance, and can make similar precursors' binding differ by over 2 eV. The precursor's carbon has no sink in the model's main runs, so any that stays shuts the face, and limits the growth by assumption. A lack of deposition by the precursor alone, or a window's upper end, is therefore no sign that it's stable. In the other limit, if its carbon can also become graphite with no barrier, which may be too easy, the precursor alone first goes on depositing at 400 °C in rev-vdW-DF2. Only bare C atoms and chains become graphite, so any other fragments can jam the face, and delay that by over 100 K.", "rev-vdW-DF2": 0.0, "r²SCAN+rVV10": 0.0, "optB88-vdW": 0.0, "RPBE": 0.0}, {"member": "H2", "note": "As the precursor lands, a ligand already lets go of much of its hold on the metal, so its binding includes that, and its first barriers aren't those of the whole molecule. Whether a search finds such a form is partly chance, and can make similar precursors' binding differ by over 2 eV. The precursor's carbon has no sink in the model's main runs, so any that stays shuts the face, and limits the growth by assumption. A lack of deposition by the precursor alone, or a window's upper end, is therefore no sign that it's stable. In the other limit, if its carbon can also become graphite with no barrier, which may be too easy, the precursor alone first goes on depositing at 400 °C in rev-vdW-DF2. Only bare C atoms and chains become graphite, so any other fragments can jam the face, and delay that by over 100 K.", "rev-vdW-DF2": 0.0, "r²SCAN+rVV10": 0.0, "optB88-vdW": 0.0, "RPBE": 0.0}, {"member": "H2O", "note": "As the precursor lands, a ligand already lets go of much of its hold on the metal, so its binding includes that, and its first barriers aren't those of the whole molecule. Whether a search finds such a form is partly chance, and can make similar precursors' binding differ by over 2 eV. The precursor's carbon has no sink in the model's main runs, so any that stays shuts the face, and limits the growth by assumption. A lack of deposition by the precursor alone, or a window's upper end, is therefore no sign that it's stable. In the other limit, if its carbon can also become graphite with no barrier, which may be too easy, the precursor alone first goes on depositing at 400 °C in rev-vdW-DF2. Only bare C atoms and chains become graphite, so any other fragments can jam the face, and delay that by over 100 K. Near or below the simulated amounts of O*, DFT's layers rebuild the face or react, so their saturation is unsure, and a real face may go on reacting.", "rev-vdW-DF2": 0.0, "r²SCAN+rVV10": 0.0, "optB88-vdW": 0.0, "RPBE": 0.0}, {"member": "H2O2", "note": "As the precursor lands, a ligand already lets go of much of its hold on the metal, so its binding includes that, and its first barriers aren't those of the whole molecule. Whether a search finds such a form is partly chance, and can make similar precursors' binding differ by over 2 eV. The precursor's carbon has no sink in the model's main runs, so any that stays shuts the face, and limits the growth by assumption. A lack of deposition by the precursor alone, or a window's upper end, is therefore no sign that it's stable. In the other limit, if its carbon can also become graphite with no barrier, which may be too easy, the precursor alone first goes on depositing at 400 °C in rev-vdW-DF2. Only bare C atoms and chains become graphite, so any other fragments can jam the face, and delay that by over 100 K. Near or below the simulated amounts of O*, DFT's layers rebuild the face or react, so their saturation is unsure, and a real face may go on reacting.", "rev-vdW-DF2": 0.0, "r²SCAN+rVV10": 0.0, "optB88-vdW": 0.0, "RPBE": 0.0}, {"member": "HCHO", "note": "As the precursor lands, a ligand already lets go of much of its hold on the metal, so its binding includes that, and its first barriers aren't those of the whole molecule. Whether a search finds such a form is partly chance, and can make similar precursors' binding differ by over 2 eV. The precursor's carbon has no sink in the model's main runs, so any that stays shuts the face, and limits the growth by assumption. A lack of deposition by the precursor alone, or a window's upper end, is therefore no sign that it's stable. In the other limit, if its carbon can also become graphite with no barrier, which may be too easy, the precursor alone first goes on depositing at 400 °C in rev-vdW-DF2. Only bare C atoms and chains become graphite, so any other fragments can jam the face, and delay that by over 100 K. Near or below the simulated amounts of O*, DFT's layers rebuild the face or react, so their saturation is unsure, and a real face may go on reacting.", "rev-vdW-DF2": 0.0, "r²SCAN+rVV10": 0.0, "optB88-vdW": 0.0, "RPBE": 0.0}, {"member": "HCOOH", "note": "As the precursor lands, a ligand already lets go of much of its hold on the metal, so its binding includes that, and its first barriers aren't those of the whole molecule. Whether a search finds such a form is partly chance, and can make similar precursors' binding differ by over 2 eV. The precursor's carbon has no sink in the model's main runs, so any that stays shuts the face, and limits the growth by assumption. A lack of deposition by the precursor alone, or a window's upper end, is therefore no sign that it's stable. In the other limit, if its carbon can also become graphite with no barrier, which may be too easy, the precursor alone first goes on depositing at 400 °C in rev-vdW-DF2. Only bare C atoms and chains become graphite, so any other fragments can jam the face, and delay that by over 100 K. Near or below the simulated amounts of O*, DFT's layers rebuild the face or react, so their saturation is unsure, and a real face may go on reacting.", "rev-vdW-DF2": 0.0, "r²SCAN+rVV10": 0.0, "optB88-vdW": 0.0, "RPBE": 0.0}, {"member": "HI and then H2", "note": "As the precursor lands, a ligand already lets go of much of its hold on the metal, so its binding includes that, and its first barriers aren't those of the whole molecule. Whether a search finds such a form is partly chance, and can make similar precursors' binding differ by over 2 eV. The precursor's carbon has no sink in the model's main runs, so any that stays shuts the face, and limits the growth by assumption. A lack of deposition by the precursor alone, or a window's upper end, is therefore no sign that it's stable. In the other limit, if its carbon can also become graphite with no barrier, which may be too easy, the precursor alone first goes on depositing at 400 °C in rev-vdW-DF2. Only bare C atoms and chains become graphite, so any other fragments can jam the face, and delay that by over 100 K.", "rev-vdW-DF2": 0.0, "r²SCAN+rVV10": 0.0, "optB88-vdW": 0.0, "RPBE": 0.0}, {"member": "N2H4", "note": "As the precursor lands, a ligand already lets go of much of its hold on the metal, so its binding includes that, and its first barriers aren't those of the whole molecule. Whether a search finds such a form is partly chance, and can make similar precursors' binding differ by over 2 eV. The precursor's carbon has no sink in the model's main runs, so any that stays shuts the face, and limits the growth by assumption. A lack of deposition by the precursor alone, or a window's upper end, is therefore no sign that it's stable. In the other limit, if its carbon can also become graphite with no barrier, which may be too easy, the precursor alone first goes on depositing at 400 °C in rev-vdW-DF2. Only bare C atoms and chains become graphite, so any other fragments can jam the face, and delay that by over 100 K. Near or below the simulated amounts of NH* and N*, DFT's layers rebuild the face or react, so their saturation is unsure, and a real face may go on reacting.", "rev-vdW-DF2": 0.0, "r²SCAN+rVV10": 0.0, "optB88-vdW": 0.0, "RPBE": 0.0}, {"member": "N2O", "note": "As the precursor lands, a ligand already lets go of much of its hold on the metal, so its binding includes that, and its first barriers aren't those of the whole molecule. Whether a search finds such a form is partly chance, and can make similar precursors' binding differ by over 2 eV. The precursor's carbon has no sink in the model's main runs, so any that stays shuts the face, and limits the growth by assumption. A lack of deposition by the precursor alone, or a window's upper end, is therefore no sign that it's stable. In the other limit, if its carbon can also become graphite with no barrier, which may be too easy, the precursor alone first goes on depositing at 400 °C in rev-vdW-DF2. Only bare C atoms and chains become graphite, so any other fragments can jam the face, and delay that by over 100 K. Near or below the simulated amounts of O*, DFT's layers rebuild the face or react, so their saturation is unsure, and a real face may go on reacting.", "rev-vdW-DF2": 0.0, "r²SCAN+rVV10": 0.0, "optB88-vdW": 0.0, "RPBE": 0.0}, {"member": "NH3", "note": "As the precursor lands, a ligand already lets go of much of its hold on the metal, so its binding includes that, and its first barriers aren't those of the whole molecule. Whether a search finds such a form is partly chance, and can make similar precursors' binding differ by over 2 eV. The precursor's carbon has no sink in the model's main runs, so any that stays shuts the face, and limits the growth by assumption. A lack of deposition by the precursor alone, or a window's upper end, is therefore no sign that it's stable. In the other limit, if its carbon can also become graphite with no barrier, which may be too easy, the precursor alone first goes on depositing at 400 °C in rev-vdW-DF2. Only bare C atoms and chains become graphite, so any other fragments can jam the face, and delay that by over 100 K.", "rev-vdW-DF2": 0.0, "r²SCAN+rVV10": 0.0, "optB88-vdW": 0.0, "RPBE": 0.0}, {"member": "NH3 and then H2", "note": "As the precursor lands, a ligand already lets go of much of its hold on the metal, so its binding includes that, and its first barriers aren't those of the whole molecule. Whether a search finds such a form is partly chance, and can make similar precursors' binding differ by over 2 eV. The precursor's carbon has no sink in the model's main runs, so any that stays shuts the face, and limits the growth by assumption. A lack of deposition by the precursor alone, or a window's upper end, is therefore no sign that it's stable. In the other limit, if its carbon can also become graphite with no barrier, which may be too easy, the precursor alone first goes on depositing at 400 °C in rev-vdW-DF2. Only bare C atoms and chains become graphite, so any other fragments can jam the face, and delay that by over 100 K.", "rev-vdW-DF2": 0.0, "r²SCAN+rVV10": 0.0, "optB88-vdW": 0.0, "RPBE": 0.0}, {"member": "O2", "note": "As the precursor lands, a ligand already lets go of much of its hold on the metal, so its binding includes that, and its first barriers aren't those of the whole molecule. Whether a search finds such a form is partly chance, and can make similar precursors' binding differ by over 2 eV. The precursor's carbon has no sink in the model's main runs, so any that stays shuts the face, and limits the growth by assumption. A lack of deposition by the precursor alone, or a window's upper end, is therefore no sign that it's stable. In the other limit, if its carbon can also become graphite with no barrier, which may be too easy, the precursor alone first goes on depositing at 400 °C in rev-vdW-DF2. Only bare C atoms and chains become graphite, so any other fragments can jam the face, and delay that by over 100 K. Near or below the simulated amounts of O*, DFT's layers rebuild the face or react, so their saturation is unsure, and a real face may go on reacting.", "rev-vdW-DF2": 0.0, "r²SCAN+rVV10": 0.0, "optB88-vdW": 0.0, "RPBE": 0.0}, {"member": "O2 and then CH3OH", "note": "As the precursor lands, a ligand already lets go of much of its hold on the metal, so its binding includes that, and its first barriers aren't those of the whole molecule. Whether a search finds such a form is partly chance, and can make similar precursors' binding differ by over 2 eV. The precursor's carbon has no sink in the model's main runs, so any that stays shuts the face, and limits the growth by assumption. A lack of deposition by the precursor alone, or a window's upper end, is therefore no sign that it's stable. In the other limit, if its carbon can also become graphite with no barrier, which may be too easy, the precursor alone first goes on depositing at 400 °C in rev-vdW-DF2. Only bare C atoms and chains become graphite, so any other fragments can jam the face, and delay that by over 100 K. Near or below the simulated amounts of O*, DFT's layers rebuild the face or react, so their saturation is unsure, and a real face may go on reacting.", "rev-vdW-DF2": 0.0, "r²SCAN+rVV10": 0.0, "optB88-vdW": 0.0, "RPBE": 0.0}, {"member": "O2 and then H2", "note": "As the precursor lands, a ligand already lets go of much of its hold on the metal, so its binding includes that, and its first barriers aren't those of the whole molecule. Whether a search finds such a form is partly chance, and can make similar precursors' binding differ by over 2 eV. The precursor's carbon has no sink in the model's main runs, so any that stays shuts the face, and limits the growth by assumption. A lack of deposition by the precursor alone, or a window's upper end, is therefore no sign that it's stable. In the other limit, if its carbon can also become graphite with no barrier, which may be too easy, the precursor alone first goes on depositing at 400 °C in rev-vdW-DF2. Only bare C atoms and chains become graphite, so any other fragments can jam the face, and delay that by over 100 K. Near or below the simulated amounts of O*, DFT's layers rebuild the face or react, so their saturation is unsure, and a real face may go on reacting.", "rev-vdW-DF2": 0.0, "r²SCAN+rVV10": 0.0, "optB88-vdW": 0.0, "RPBE": 0.0}, {"member": "O2 and then NH3", "note": "As the precursor lands, a ligand already lets go of much of its hold on the metal, so its binding includes that, and its first barriers aren't those of the whole molecule. Whether a search finds such a form is partly chance, and can make similar precursors' binding differ by over 2 eV. The precursor's carbon has no sink in the model's main runs, so any that stays shuts the face, and limits the growth by assumption. A lack of deposition by the precursor alone, or a window's upper end, is therefore no sign that it's stable. In the other limit, if its carbon can also become graphite with no barrier, which may be too easy, the precursor alone first goes on depositing at 400 °C in rev-vdW-DF2. Only bare C atoms and chains become graphite, so any other fragments can jam the face, and delay that by over 100 K. Near or below the simulated amounts of O*, DFT's layers rebuild the face or react, so their saturation is unsure, and a real face may go on reacting.", "rev-vdW-DF2": 0.0, "r²SCAN+rVV10": 0.0, "optB88-vdW": 0.0, "RPBE": 0.0}, {"member": "O3", "note": "As the precursor lands, a ligand already lets go of much of its hold on the metal, so its binding includes that, and its first barriers aren't those of the whole molecule. Whether a search finds such a form is partly chance, and can make similar precursors' binding differ by over 2 eV. The precursor's carbon has no sink in the model's main runs, so any that stays shuts the face, and limits the growth by assumption. A lack of deposition by the precursor alone, or a window's upper end, is therefore no sign that it's stable. In the other limit, if its carbon can also become graphite with no barrier, which may be too easy, the precursor alone first goes on depositing at 400 °C in rev-vdW-DF2. Only bare C atoms and chains become graphite, so any other fragments can jam the face, and delay that by over 100 K. Near or below the simulated amounts of O*, DFT's layers rebuild the face or react, so their saturation is unsure, and a real face may go on reacting.", "rev-vdW-DF2": 0.0, "r²SCAN+rVV10": 0.0, "optB88-vdW": 0.0, "RPBE": 0.0}, {"member": "O3 and then H2", "note": "As the precursor lands, a ligand already lets go of much of its hold on the metal, so its binding includes that, and its first barriers aren't those of the whole molecule. Whether a search finds such a form is partly chance, and can make similar precursors' binding differ by over 2 eV. The precursor's carbon has no sink in the model's main runs, so any that stays shuts the face, and limits the growth by assumption. A lack of deposition by the precursor alone, or a window's upper end, is therefore no sign that it's stable. In the other limit, if its carbon can also become graphite with no barrier, which may be too easy, the precursor alone first goes on depositing at 400 °C in rev-vdW-DF2. Only bare C atoms and chains become graphite, so any other fragments can jam the face, and delay that by over 100 K. Near or below the simulated amounts of O*, DFT's layers rebuild the face or react, so their saturation is unsure, and a real face may go on reacting.", "rev-vdW-DF2": 0.0, "r²SCAN+rVV10": 0.0, "optB88-vdW": 0.0, "RPBE": 0.0}, {"member": "Si2H6", "note": "As the precursor lands, a ligand already lets go of much of its hold on the metal, so its binding includes that, and its first barriers aren't those of the whole molecule. Whether a search finds such a form is partly chance, and can make similar precursors' binding differ by over 2 eV. The precursor's carbon has no sink in the model's main runs, so any that stays shuts the face, and limits the growth by assumption. A lack of deposition by the precursor alone, or a window's upper end, is therefore no sign that it's stable. In the other limit, if its carbon can also become graphite with no barrier, which may be too easy, the precursor alone first goes on depositing at 400 °C in rev-vdW-DF2. Only bare C atoms and chains become graphite, so any other fragments can jam the face, and delay that by over 100 K.", "rev-vdW-DF2": 0.0, "r²SCAN+rVV10": 0.0, "optB88-vdW": 0.0, "RPBE": 0.0}, {"member": "SiH(CH3)3", "note": "As the precursor lands, a ligand already lets go of much of its hold on the metal, so its binding includes that, and its first barriers aren't those of the whole molecule. Whether a search finds such a form is partly chance, and can make similar precursors' binding differ by over 2 eV. The precursor's carbon has no sink in the model's main runs, so any that stays shuts the face, and limits the growth by assumption. A lack of deposition by the precursor alone, or a window's upper end, is therefore no sign that it's stable. In the other limit, if its carbon can also become graphite with no barrier, which may be too easy, the precursor alone first goes on depositing at 400 °C in rev-vdW-DF2. Only bare C atoms and chains become graphite, so any other fragments can jam the face, and delay that by over 100 K.", "rev-vdW-DF2": 0.0, "r²SCAN+rVV10": 0.0, "optB88-vdW": 0.0, "RPBE": 0.0}, {"member": "SiH4", "note": "As the precursor lands, a ligand already lets go of much of its hold on the metal, so its binding includes that, and its first barriers aren't those of the whole molecule. Whether a search finds such a form is partly chance, and can make similar precursors' binding differ by over 2 eV. The precursor's carbon has no sink in the model's main runs, so any that stays shuts the face, and limits the growth by assumption. A lack of deposition by the precursor alone, or a window's upper end, is therefore no sign that it's stable. In the other limit, if its carbon can also become graphite with no barrier, which may be too easy, the precursor alone first goes on depositing at 400 °C in rev-vdW-DF2. Only bare C atoms and chains become graphite, so any other fragments can jam the face, and delay that by over 100 K.", "rev-vdW-DF2": 0.0, "r²SCAN+rVV10": 0.0, "optB88-vdW": 0.0, "RPBE": 0.0}, {"member": "Zn(C2H5)2", "note": "As the precursor lands, a ligand already lets go of much of its hold on the metal, so its binding includes that, and its first barriers aren't those of the whole molecule. Whether a search finds such a form is partly chance, and can make similar precursors' binding differ by over 2 eV. The precursor's carbon has no sink in the model's main runs, so any that stays shuts the face, and limits the growth by assumption. A lack of deposition by the precursor alone, or a window's upper end, is therefore no sign that it's stable. In the other limit, if its carbon can also become graphite with no barrier, which may be too easy, the precursor alone first goes on depositing at 400 °C in rev-vdW-DF2. Only bare C atoms and chains become graphite, so any other fragments can jam the face, and delay that by over 100 K. Zn leaves as fast as its vapour pressure in the model allows at 100 °C in rev-vdW-DF2; 200 °C in r²SCAN+rVV10. That rate is an upper bound, and the pressure can be several powers of ten off, so any etching, onset or end of growth there is unsure.", "rev-vdW-DF2": 0.0, "r²SCAN+rVV10": 0.0, "optB88-vdW": 0.0, "RPBE": 0.0}, {"member": "chd", "note": "As the precursor lands, a ligand already lets go of much of its hold on the metal, so its binding includes that, and its first barriers aren't those of the whole molecule. Whether a search finds such a form is partly chance, and can make similar precursors' binding differ by over 2 eV. The precursor's carbon has no sink in the model's main runs, so any that stays shuts the face, and limits the growth by assumption. A lack of deposition by the precursor alone, or a window's upper end, is therefore no sign that it's stable. In the other limit, if its carbon can also become graphite with no barrier, which may be too easy, the precursor alone first goes on depositing at 400 °C in rev-vdW-DF2. Only bare C atoms and chains become graphite, so any other fragments can jam the face, and delay that by over 100 K.", "rev-vdW-DF2": 0.0, "r²SCAN+rVV10": 0.0, "optB88-vdW": 0.0, "RPBE": 0.0}], "agreement": {"margin": 25.0, "all methods but RPBE": {"on_each_member's_sign": {"agree": 0, "disagree": 0, "too_close_to_tell": 30}, "on_each_pair's_order": {"agree": 0, "disagree": 0, "too_close_to_tell": 435}}, "all methods": {"on_each_member's_sign": {"agree": 0, "disagree": 0, "too_close_to_tell": 30}, "on_each_pair's_order": {"agree": 0, "disagree": 0, "too_close_to_tell": 435}}, "r²SCAN+rVV10 against rev-vdW-DF2": {"on_each_member's_sign": {"agree": 0, "disagree": 0, "too_close_to_tell": 30}, "on_each_pair's_order": {"agree": 0, "disagree": 0, "too_close_to_tell": 435}, "mean_difference": 0.0, "mean_absolute_difference_as_percent_of_the_mean_size": null, "mean_absolute_difference_in_changes_between_members_as_percent_of_their_mean_size": null}, "optB88-vdW against rev-vdW-DF2": {"on_each_member's_sign": {"agree": 0, "disagree": 0, "too_close_to_tell": 30}, "on_each_pair's_order": {"agree": 0, "disagree": 0, "too_close_to_tell": 435}, "mean_difference": 0.0, "mean_absolute_difference_as_percent_of_the_mean_size": null, "mean_absolute_difference_in_changes_between_members_as_percent_of_their_mean_size": null}, "RPBE against rev-vdW-DF2": {"on_each_member's_sign": {"agree": 0, "disagree": 0, "too_close_to_tell": 30}, "on_each_pair's_order": {"agree": 0, "disagree": 0, "too_close_to_tell": 435}, "mean_difference": 0.0, "mean_absolute_difference_as_percent_of_the_mean_size": null, "mean_absolute_difference_in_changes_between_members_as_percent_of_their_mean_size": null}}}]}